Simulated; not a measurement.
{"material": "P-1 In₄Sn₃O₁₂(01-1) on Fm-3m ZrO₂(111)", "family": "junctions of semiconductors and insulators", "design": {"substrate": "ZrO2 Fm-3m", "film": "In4Sn3O12", "fit": 1}, "method": "One abrupt interface between two stoichiometric slabs in vacuum, at 0 K, with the film strained to the substrate. Indices are on the axes of each space group's standard setting. Each crystal was relaxed beforehand in r²SCAN+rVV10 in VASP. The learned potential PET-MAD ranked its faces and endings, and with D3 chose the arrangement, and but for magnetic metals and some other magnets set the film's thinning and inner displacements and each slab's far face, which DFT holds as they are. r²SCAN+rVV10 in our DFT code (PAW, 480 eV, dipole correction) relaxed up to 6 Å on each side of the interface, and the same atoms of each slab alone, for up to three pairs of endings. The values are those of the pair with the highest work of separation less the cost of its two cuts, which is the potential's less what the bare slabs gain in DFT. Band edges are those of the unstrained bulk crystals in HSE06, plus any spin–orbit shift from r²SCAN in VASP, lined up by the atoms' potentials in each slab's middle, and followed to the interface along any field there.", "check_against_measurements": {"summary": "The valence offsets were compared with published measurements on 103 pairs, whatever face was measured, and the conduction offsets on 40, many of them derived from measured gaps. They were 0.91 and 0.93 eV off (root mean square). Half of the valence offsets were within 0.38 eV, but 19 missed by over 1 eV, and the worst by 3.9 eV. Sorted afterwards, those with a face that is said to be made neutral by a partly filled plane, or with a warning of a field, did no better than predicting no change, and those with a gap of over 6 eV were about 1.2 eV off. The work and the dipole are unchecked. About a fifth of the library was added after this comparison: most of its magnets, ordered alloys and semimetals, every crystal of over 24 atoms, and those with Pr, Nd or a noble gas.", "properties": {"valence offset": {"bar": "missed, with a mean error in a change of 0.92 eV, against a bar of 0.35 and 1.76 for predicting no change", "least_change_taken_as_resolved": "0.95 eV"}, "conduction offset": {"bar": "missed, with a mean error in a change of 0.70 eV, against a bar of 0.35 and 1.42 for predicting no change", "least_change_taken_as_resolved": "0.95 eV"}}}, "known_limit": "Our DFT code often warns that a k-mesh, which is shifted off Γ, lacks the crystal's symmetry. For 107 bulk crystals with that warning, the HSE06 gaps were within 0.1 eV of VASP's. Its effect on the slabs is untested.", "warnings": ["Only those faces of In₄Sn₃O₁₂ that have small cells were tried, so it may have one of lower energy.", "In₄Sn₃O₁₂ is an ordered cell, which stands for a crystal whose mixed atoms are usually disordered.", "Nothing tests how far the two crystals would react in time, or whether this interface could be grown. Other faces, endings or oxygen contents can give very different values."], "substrate": {"formula": "ZrO2", "space_group": "Fm-3m", "lattice_lengths_A": [5.081, 5.081, 5.081], "face": "(111)", "cells_in_the_ending": 1, "outer_planes_before_relaxing": "O, Zr at 0.7 Å, O at 1.5 Å, O at 2.9 Å", "on_the_relaxed_bare_face": "each element's outermost atom lies at a depth of 0.0 Å for O and 0.8 Å for Zr", "hse06_gap_eV": 5.0, "r2scan_rvv10_gap_without_spin_orbit_coupling_eV": 3.89, "spin_orbit_coupling_included": true, "bare_ionisation_energy_eV": 7.88, "bare_electron_affinity_eV": 2.89}, "film": {"formula": "In4Sn3O12", "space_group": "P-1", "lattice_lengths_A": [6.178, 6.266, 12.492], "face": "(01-1)", "cells_in_the_ending": 1, "outer_planes_before_relaxing": "O₄, O₂ at 0.6 Å, InSn₃ at 0.9 Å, In₃O at 1.2 Å", "on_the_relaxed_bare_face": "each element's outermost atom lies at a depth of 0.0 Å for O, 0.8 Å for In and 1.0 Å for Sn", "note": "The lattice lengths are the unstrained crystal's, and the bare levels the strained film's.", "hse06_gap_eV": 2.78, "r2scan_rvv10_gap_without_spin_orbit_coupling_eV": 1.78, "spin_orbit_coupling_included": true, "bare_ionisation_energy_eV": 8.2, "bare_electron_affinity_eV": 5.42}, "fit": "1 cell of In₄Sn₃O₁₂(01-1) on 7 of ZrO₂(111), with [100] along [1-21], in 78.2 Å² and 299 atoms; the film is strained by +0.7% and −0.6% in the plane and +0.0% along its normal", "values": {"valence_offset_eV": -0.36, "conduction_offset_eV": -2.57, "work_of_separation_J_per_m2": 2.33, "shortest_distance_across_A": 2.05, "interface_dipole_eV": -0.04, "alignment": "staggered (type II), with the lower conduction edge in In₄Sn₃O₁₂ and the higher valence edge in ZrO₂"}, "standard_errors": {"work_of_separation_J_per_m2": 0.01, "valence_offset_eV": 0.05, "conduction_offset_eV": 0.05, "interface_dipole_eV": 0.11, "shortest_distance_across_A": 0.01}, "definitions": {"valence_offset_eV": "The film's valence edge less the substrate's.", "conduction_offset_eV": "The film's conduction edge less the substrate's.", "work_of_separation_J_per_m2": "The energy to part the interface into two relaxed slabs, with the film still strained.", "shortest_distance_across_A": "The shortest distance between an atom of the substrate and one of the film.", "interface_dipole_eV": "How far joining raises the film's levels against the substrate's, from where a common vacuum level puts them.", "standard_errors": "Rough allowances for tied endings, a field in a slab, charge in r²SCAN's bands or a semimetal's gap on the k-mesh. They aren't statistical, and leave out the method's own error."}, "search": ["the learned potential PET-MAD, with D3's dispersion, relaxed 32 placings of 2 pairs of endings, and has a work of separation of 2.28 J/m² for this one", "ZrO₂ ends, before relaxing and in one cell of its face, in O, Zr at 0.7 Å, O at 1.5 Å, O at 2.9 Å", "In₄Sn₃O₁₂ ends, before relaxing and in one cell of its face, in O₄, O₂ at 0.6 Å, InSn₃ at 0.9 Å, In₃O at 1.2 Å"], "other_endings": ["in the same DFT with In₄Sn₃O₁₂ ending in O₂, O₃ at 0.4 Å, In₃O at 0.9 Å, InSn₃ at 1.2 Å, which ranks 0.01 J/m² behind: valence offset −0.47 eV, conduction offset −2.68 eV, dipole −0.27 eV and work of separation 2.36 J/m², with a bare ionisation energy of 8.08 eV for In₄Sn₃O₁₂ and Sn–O nearest across (its joined cell's furthest atom, of O, moved 0.41 Å)", "another pair of endings ties with the first, in this ranking or in the potential's alone, so its values could have come first"], "bonding": "shortest distance across 2.05 Å (Sn–O, the film's atom first); contacts within 1.17 times their covalent radii and 0.7 Å of both atoms' shortest: Sn–O 3.8 per nm² at 2.05–2.09 Å, O–Zr 7.7 per nm² at 2.08–2.59 Å, In–O 2.6 per nm² at 2.14–2.15 Å", "structure": {"cell_A": [[0.0, 6.223, 0.0], [-12.574, -3.111, 0.0], [0.0, 0.0, 57.6]], "symbols": "O Zr O O Zr O O Zr O O Zr O O Zr O O Zr O O Zr O O Zr O O Zr O O Zr O O Zr O O Zr O O Zr O O Zr O O Zr O O Zr O O Zr O O Zr O O Zr O O Zr O O Zr O O Zr O O Zr O O Zr O O Zr O O Zr O O Zr O O Zr O O Zr O O Zr O O Zr O O Zr O O Zr O O Zr O O Zr O O Zr O O Zr O O Zr O O Zr O O Zr O O Zr O O Zr O O Zr O O Zr O O Zr O O Zr O O Zr O O Zr O O Zr O O O O O O O In Sn Sn Sn In In In O O O O O O O O O O O O In In In Sn Sn Sn In O O O O O O O O O O O O In Sn Sn Sn In In In O O O O O O O O O O O O In In In Sn Sn Sn In O O O O O O O O O O O O In Sn Sn Sn In In In O O O O O O O O O O O O In In In Sn Sn Sn In O O O O O O O O O O O O In Sn Sn Sn In In In O O O O O O O O O O O O In In In Sn Sn Sn In O O O O O O", "substrate_atoms": 147, "positions_from_the_learned_potential_A": [[-10.77, 2.07, 7.29], [-10.78, -0.01, 8.08], [-8.98, 1.04, 8.82], [-10.78, -0.0, 10.23], [-8.99, 1.03, 10.97], [-10.78, 2.07, 11.7], [-8.98, 1.04, 13.17], [-10.78, 2.07, 13.91], [-10.78, -0.0, 14.64], [-10.78, 2.07, 16.11], [-10.78, -0.0, 16.84], [-8.98, 1.04, 17.57], [-10.78, -0.0, 19.04], [-8.98, 1.04, 19.77], [-10.78, 2.07, 20.51], [-8.97, 1.01, 21.91], [-10.75, 2.1, 22.69], [-10.71, 0.17, 23.53], [-10.66, 2.24, 25.12], [-10.81, 0.1, 25.63], [-8.84, 0.82, 26.53], [-7.18, 2.07, 7.29], [-7.19, -0.01, 8.08], [-5.39, 1.04, 8.82], [-7.18, -0.0, 10.23], [-5.39, 1.03, 10.97], [-7.18, 2.07, 11.7], [-5.39, 1.04, 13.17], [-7.19, 2.07, 13.91], [-7.19, -0.0, 14.64], [-7.19, 2.07, 16.11], [-7.19, -0.0, 16.84], [-5.39, 1.04, 17.57], [-7.19, -0.0, 19.04], [-5.39, 1.04, 19.77], [-7.19, 2.07, 20.51], [-5.39, 1.05, 21.97], [-7.21, 2.13, 22.7], [-7.21, 0.09, 23.43], [-7.27, 2.2, 24.93], [-7.19, 0.02, 25.49], [-5.66, 1.01, 26.53], [-8.98, -1.04, 7.29], [-8.98, 3.1, 8.08], [-7.18, 4.15, 8.82], [-8.98, 3.11, 10.23], [-7.19, 4.15, 10.97], [-8.98, -1.04, 11.7], [-7.19, 4.15, 13.17], [-8.98, -1.04, 13.91], [-8.98, 3.11, 14.64], [-8.98, -1.04, 16.11], [-8.98, 3.11, 16.84], [-7.19, 4.15, 17.57], [-8.98, 3.11, 19.04], [-7.19, 4.15, 19.77], [-8.98, -1.04, 20.51], [-7.19, 4.19, 21.98], [-8.99, -1.03, 22.68], [-9.02, 3.08, 23.33], [-8.94, -1.14, 24.83], [-8.96, 3.22, 25.77], [-7.19, 4.3, 26.58], [-3.59, 2.07, 7.29], [-3.59, -0.01, 8.08], [-1.79, 1.04, 8.82], [-3.59, -0.0, 10.23], [-1.8, 1.03, 10.97], [-3.59, 2.07, 11.7], [-1.8, 1.04, 13.17], [-3.59, 2.07, 13.91], [-3.59, 0.0, 14.64], [-3.59, 2.07, 16.11], [-3.59, -0.0, 16.84], [-1.8, 1.04, 17.57], [-3.59, -0.0, 19.04], [-1.8, 1.04, 19.77], [-3.59, 2.07, 20.51], [-1.76, 1.08, 22.02], [-3.63, 2.06, 22.73], [-3.58, -0.07, 23.34], [-3.76, 1.89, 24.91], [-3.57, -0.06, 25.62], [-1.68, 1.16, 26.4], [-5.39, -1.04, 7.29], [-5.39, 3.1, 8.08], [-3.59, 4.15, 8.82], [-5.39, 3.11, 10.23], [-3.6, 4.15, 10.97], [-5.39, -1.04, 11.7], [-3.59, 4.15, 13.17], [-5.39, -1.04, 13.91], [-5.39, 3.11, 14.64], [-5.39, -1.04, 16.11], [-5.39, 3.11, 16.84], [-3.59, 4.15, 17.57], [-5.39, 3.11, 19.04], [-3.59, 4.15, 19.77], [-5.39, -1.04, 20.51], [-3.6, 4.1, 21.94], [-5.34, -1.05, 22.69], [-5.4, 3.12, 23.44], [-5.45, -0.99, 24.87], [-5.38, 3.12, 25.69], [-3.6, 4.1, 25.96], [-12.57, -1.04, 7.29], [-0.0, 6.21, 8.08], [-10.78, -2.08, 8.82], [-12.57, 3.11, 10.23], [-10.78, -2.08, 10.97], [-12.57, -1.04, 11.7], [-10.78, -2.07, 13.17], [0.0, 2.07, 13.91], [-0.0, 0.0, 14.64], [0.0, 2.07, 16.11], [-0.0, 0.0, 16.84], [-10.78, -2.07, 17.57], [-0.0, 0.0, 19.04], [-10.78, -2.07, 19.77], [0.0, 2.07, 20.51], [-10.8, -1.97, 21.99], [-0.03, 2.08, 22.71], [-12.5, 2.98, 23.4], [-12.47, -1.14, 24.79], [-12.55, -3.09, 25.69], [-10.74, -1.76, 26.52], [-1.79, 5.19, 7.29], [-1.8, 3.1, 8.08], [-12.57, 1.04, 8.82], [-1.8, 3.11, 10.23], [-0.0, 4.15, 10.97], [-1.8, 5.18, 11.7], [-0.0, 4.15, 13.17], [-1.8, 5.19, 13.91], [-1.8, 3.11, 14.64], [-1.8, 5.19, 16.11], [-1.8, 3.11, 16.84], [-0.0, 4.15, 17.57], [-1.8, 3.11, 19.04], [0.0, 4.15, 19.77], [-1.8, 5.19, 20.51], [-0.02, 4.07, 21.95], [-1.77, 5.17, 22.74], [-1.85, 3.16, 23.53], [-1.76, 5.38, 24.92], [-1.8, 3.13, 25.71], [-0.01, 4.08, 26.17], [-1.92, 3.06, 50.31], [-3.58, -0.04, 50.11], [-0.36, 0.07, 49.86], [-5.65, 3.29, 50.05], [-8.64, 3.37, 49.81], [-7.3, 0.01, 49.82], [-3.73, 2.11, 49.52], [-0.46, 2.03, 49.27], [-7.12, 2.08, 49.3], [-9.03, -0.93, 49.27], [-5.28, -0.95, 49.25], [-11.04, 2.46, 49.18], [-1.97, 5.03, 49.26], [-10.95, -1.56, 49.43], [-9.54, 1.01, 48.81], [-12.52, 0.79, 48.65], [-5.37, 1.18, 48.47], [-2.13, 1.5, 48.22], [-3.64, 4.02, 48.26], [-7.45, 2.31, 47.31], [-9.0, -1.23, 47.26], [-5.76, -1.11, 47.08], [-11.01, 2.5, 47.02], [-1.62, 5.34, 46.94], [-12.51, -1.32, 46.79], [-9.15, 1.26, 46.59], [-0.06, 4.01, 46.49], [-5.73, 0.98, 46.37], [-1.9, 1.03, 46.3], [-3.81, 4.37, 46.26], [-10.65, -1.92, 46.16], [-7.28, 4.14, 46.08], [-3.77, 0.23, 45.93], [-2.3, 3.01, 45.76], [-5.3, 2.91, 45.59], [-10.6, 0.11, 45.55], [-7.58, 0.31, 45.42], [-9.06, 3.16, 45.33], [-0.16, 4.25, 44.38], [-1.64, 0.85, 44.29], [-11.21, -2.05, 44.17], [-3.88, 4.47, 44.11], [-6.85, 4.37, 43.93], [-5.45, 0.91, 43.71], [-1.9, 3.24, 43.61], [-11.12, -0.02, 43.51], [-5.34, 3.0, 43.48], [-7.32, 0.09, 43.4], [-3.47, 0.15, 43.31], [-9.21, 3.37, 43.25], [-0.09, 6.12, 43.15], [-9.22, -0.68, 43.06], [-7.66, 2.0, 42.79], [-10.74, 1.83, 42.74], [-3.45, 2.24, 42.66], [-0.22, 2.47, 42.43], [-1.83, 5.09, 42.34], [-5.54, 3.31, 41.48], [-7.15, -0.29, 41.37], [-3.92, -0.05, 41.15], [-9.21, 3.47, 41.07], [-12.29, -2.93, 41.02], [-10.73, -0.25, 40.75], [-7.28, 2.28, 40.66], [-10.74, 1.93, 40.56], [-3.91, 2.03, 40.5], [-0.05, 2.1, 40.41], [-2.04, 5.41, 40.33], [-8.83, -0.9, 40.3], [-5.48, -1.05, 40.2], [-1.93, 1.28, 40.09], [-0.53, 4.04, 39.88], [-3.49, 3.95, 39.7], [-8.73, 1.12, 39.64], [-5.73, 1.33, 39.52], [-7.22, 4.16, 39.43], [-10.9, 2.16, 38.47], [-12.39, -1.24, 38.38], [-9.38, -1.03, 38.26], [-2.05, 5.48, 38.21], [-5.02, -0.84, 38.02], [-3.62, 1.92, 37.81], [-0.07, 4.25, 37.71], [-9.29, 1.0, 37.6], [-3.51, 4.02, 37.58], [-5.49, 1.11, 37.49], [-1.64, 1.17, 37.41], [-7.38, 4.39, 37.34], [-10.83, -2.19, 37.24], [-7.39, 0.34, 37.16], [-5.83, 3.02, 36.88], [-8.91, 2.84, 36.84], [-1.62, 3.26, 36.76], [-10.97, 0.38, 36.53], [-12.57, 3.0, 36.43], [-3.71, 4.33, 35.57], [-5.32, 0.73, 35.47], [-2.09, 0.96, 35.25], [-7.38, -1.73, 35.16], [-10.46, -1.91, 35.11], [-8.9, 0.77, 34.84], [-5.45, 3.3, 34.75], [-8.91, 2.95, 34.65], [-2.08, 3.05, 34.59], [-10.8, 0.01, 34.51], [-0.21, 0.2, 34.43], [-7.0, 0.11, 34.4], [-3.65, -0.04, 34.29], [-0.1, 2.3, 34.19], [-11.27, 1.95, 33.98], [-1.66, 4.96, 33.79], [-6.9, 2.14, 33.73], [-3.9, 2.35, 33.61], [-5.39, -1.05, 33.52], [-9.06, 3.17, 32.58], [-10.55, -0.23, 32.48], [-7.54, -0.0, 32.34], [-0.22, 0.3, 32.31], [-3.2, 0.19, 32.13], [-1.79, 2.96, 31.9], [-10.81, 2.17, 31.83], [-7.47, 2.02, 31.69], [-1.68, 5.06, 31.69], [-3.67, 2.14, 31.6], [-12.38, -0.9, 31.54], [-5.55, -0.82, 31.44], [-8.99, -1.18, 31.34], [-5.57, 1.38, 31.21], [-4.0, 4.05, 30.97], [-7.11, 3.86, 30.89], [-12.36, 1.2, 30.88], [-9.16, 1.38, 30.62], [-10.68, -2.25, 30.54], [-1.88, 5.41, 29.7], [-3.49, 1.77, 29.6], [-0.15, 2.03, 29.41], [-5.61, -0.71, 29.27], [-8.73, -0.92, 29.14], [-7.11, 1.76, 28.92], [-3.61, 4.3, 28.84], [-7.1, 3.96, 28.7], [-0.22, 4.17, 28.73], [-9.0, 1.05, 28.6], [-10.87, -1.86, 28.57], [-5.18, 1.14, 28.56], [-1.79, 1.05, 28.54], [-10.86, 0.29, 28.18], [-9.33, 2.98, 27.96], [-12.36, 2.99, 27.88], [-5.12, 3.13, 27.89], [-1.97, 3.36, 27.85], [-3.58, -0.04, 27.7]], "relaxed_positions_A": [[-10.77, 2.07, 7.29], [-10.78, -0.01, 8.08], [-8.98, 1.04, 8.82], [-10.78, -0.0, 10.23], [-8.99, 1.03, 10.97], [-10.78, 2.07, 11.7], [-8.98, 1.04, 13.17], [-10.78, 2.07, 13.91], [-10.78, 0.0, 14.64], [-10.78, 2.07, 16.11], [-10.78, 0.0, 16.84], [-8.98, 1.04, 17.57], [-10.78, 0.0, 19.04], [-8.98, 1.04, 19.77], [-10.78, 2.07, 20.51], [-8.97, 1.01, 21.91], [-10.75, 2.11, 22.68], [-10.72, 0.17, 23.54], [-10.65, 2.24, 25.15], [-10.8, 0.1, 25.63], [-8.84, 0.82, 26.55], [-7.18, 2.07, 7.29], [-7.19, -0.01, 8.08], [-5.39, 1.04, 8.82], [-7.18, -0.0, 10.23], [-5.39, 1.03, 10.97], [-7.18, 2.07, 11.7], [-5.39, 1.04, 13.17], [-7.19, 2.07, 13.91], [-7.19, 0.0, 14.64], [-7.19, 2.07, 16.11], [-7.19, 0.0, 16.84], [-5.39, 1.04, 17.57], [-7.19, 0.0, 19.04], [-5.39, 1.04, 19.77], [-7.19, 2.07, 20.51], [-5.39, 1.05, 21.98], [-7.21, 2.12, 22.7], [-7.21, 0.09, 23.44], [-7.27, 2.2, 24.94], [-7.2, 0.02, 25.5], [-5.67, 1.01, 26.55], [-8.98, -1.04, 7.29], [-8.98, 3.1, 8.08], [-7.18, 4.15, 8.82], [-8.98, 3.11, 10.23], [-7.19, 4.15, 10.97], [-8.98, -1.04, 11.7], [-7.19, 4.15, 13.17], [-8.98, -1.04, 13.91], [-8.98, 3.11, 14.64], [-8.98, -1.04, 16.11], [-8.98, 3.11, 16.84], [-7.19, 4.15, 17.57], [-8.98, 3.11, 19.04], [-7.19, 4.15, 19.77], [-8.98, -1.04, 20.51], [-7.19, 4.19, 21.99], [-8.99, -1.03, 22.68], [-9.02, 3.08, 23.35], [-8.95, -1.13, 24.84], [-8.96, 3.22, 25.77], [-7.19, 4.3, 26.59], [-3.59, 2.07, 7.29], [-3.59, -0.01, 8.08], [-1.79, 1.04, 8.82], [-3.59, -0.0, 10.23], [-1.8, 1.03, 10.97], [-3.59, 2.07, 11.7], [-1.8, 1.04, 13.17], [-3.59, 2.07, 13.91], [-3.59, 0.0, 14.64], [-3.59, 2.07, 16.11], [-3.59, 0.0, 16.84], [-1.8, 1.04, 17.57], [-3.59, 0.0, 19.04], [-1.8, 1.04, 19.77], [-3.59, 2.07, 20.51], [-1.76, 1.07, 22.03], [-3.63, 2.06, 22.73], [-3.58, -0.08, 23.35], [-3.76, 1.88, 24.92], [-3.57, -0.07, 25.62], [-1.67, 1.16, 26.42], [-5.39, -1.04, 7.29], [-5.39, 3.1, 8.08], [-3.59, 4.15, 8.82], [-5.39, 3.11, 10.23], [-3.6, 4.15, 10.97], [-5.39, -1.04, 11.7], [-3.59, 4.15, 13.17], [-5.39, -1.04, 13.91], [-5.39, 3.11, 14.64], [-5.39, -1.04, 16.11], [-5.39, 3.11, 16.84], [-3.59, 4.15, 17.57], [-5.39, 3.11, 19.04], [-3.59, 4.15, 19.77], [-5.39, -1.04, 20.51], [-3.6, 4.1, 21.95], [-5.34, -1.05, 22.69], [-5.4, 3.13, 23.45], [-5.45, -0.99, 24.88], [-5.38, 3.12, 25.69], [-3.6, 4.09, 25.98], [-12.57, -1.04, 7.29], [-0.0, 6.21, 8.08], [-10.78, -2.08, 8.82], [-12.57, 3.11, 10.23], [-10.78, -2.08, 10.97], [-12.57, -1.04, 11.7], [-10.78, -2.07, 13.17], [0.0, 2.07, 13.91], [0.0, 0.0, 14.64], [0.0, 2.07, 16.11], [0.0, 0.0, 16.84], [-10.78, -2.07, 17.57], [0.0, 0.0, 19.04], [-10.78, -2.07, 19.77], [0.0, 2.07, 20.51], [-10.8, -1.97, 22.0], [-0.03, 2.08, 22.72], [-12.5, 2.98, 23.42], [-12.46, -1.15, 24.8], [-12.55, -3.09, 25.7], [-10.74, -1.75, 26.54], [-1.79, 5.19, 7.29], [-1.8, 3.1, 8.08], [-12.57, 1.04, 8.82], [-1.8, 3.11, 10.23], [-0.0, 4.15, 10.97], [-1.8, 5.18, 11.7], [0.0, 4.15, 13.17], [-1.8, 5.19, 13.91], [-1.8, 3.11, 14.64], [-1.8, 5.19, 16.11], [-1.8, 3.11, 16.84], [0.0, 4.15, 17.57], [-1.8, 3.11, 19.04], [0.0, 4.15, 19.77], [-1.8, 5.19, 20.51], [-0.02, 4.07, 21.95], [-1.76, 5.17, 22.73], [-1.85, 3.15, 23.55], [-1.75, 5.37, 24.94], [-1.8, 3.13, 25.71], [-0.01, 4.07, 26.2], [-1.92, 3.06, 50.32], [-3.58, -0.04, 50.12], [-0.37, 0.07, 49.87], [-5.65, 3.29, 50.06], [-8.65, 3.37, 49.82], [-7.3, 0.02, 49.83], [-3.73, 2.11, 49.53], [-0.46, 2.03, 49.28], [-7.12, 2.09, 49.31], [-9.04, -0.93, 49.28], [-5.28, -0.94, 49.26], [-11.04, 2.47, 49.19], [-1.97, 5.04, 49.27], [-10.96, -1.55, 49.44], [-9.54, 1.01, 48.82], [-12.52, 0.79, 48.66], [-5.37, 1.19, 48.48], [-2.13, 1.5, 48.23], [-3.65, 4.03, 48.27], [-7.45, 2.31, 47.32], [-9.0, -1.22, 47.27], [-5.76, -1.11, 47.09], [-11.01, 2.5, 47.03], [-1.62, 5.34, 46.95], [-12.51, -1.31, 46.8], [-9.15, 1.26, 46.6], [-0.06, 4.02, 46.5], [-5.73, 0.99, 46.38], [-1.9, 1.04, 46.31], [-3.81, 4.37, 46.27], [-10.65, -1.91, 46.17], [-7.29, 4.15, 46.09], [-3.77, 0.24, 45.94], [-2.31, 3.01, 45.77], [-5.31, 2.91, 45.6], [-10.6, 0.12, 45.56], [-7.58, 0.31, 45.43], [-9.06, 3.17, 45.34], [-0.16, 4.25, 44.39], [-1.64, 0.86, 44.3], [-11.21, -2.04, 44.18], [-3.89, 4.47, 44.12], [-6.85, 4.37, 43.94], [-5.45, 0.91, 43.72], [-1.9, 3.24, 43.62], [-11.12, -0.02, 43.51], [-5.34, 3.01, 43.49], [-7.32, 0.09, 43.41], [-3.47, 0.16, 43.32], [-9.21, 3.37, 43.26], [-0.09, 6.13, 43.16], [-9.22, -0.67, 43.07], [-7.66, 2.01, 42.8], [-10.74, 1.83, 42.75], [-3.46, 2.24, 42.67], [-0.22, 2.48, 42.44], [-1.83, 5.1, 42.34], [-5.55, 3.31, 41.48], [-7.15, -0.28, 41.38], [-3.93, -0.05, 41.16], [-9.21, 3.47, 41.07], [-12.29, -2.93, 41.03], [-10.73, -0.24, 40.75], [-7.28, 2.29, 40.67], [-10.74, 1.93, 40.57], [-3.91, 2.04, 40.51], [-0.06, 2.1, 40.42], [-2.04, 5.41, 40.34], [-8.83, -0.9, 40.31], [-5.48, -1.05, 40.21], [-1.93, 1.28, 40.1], [-0.53, 4.05, 39.89], [-3.49, 3.95, 39.71], [-8.73, 1.12, 39.65], [-5.73, 1.33, 39.53], [-7.22, 4.16, 39.44], [-10.9, 2.16, 38.48], [-12.39, -1.24, 38.39], [-9.38, -1.02, 38.27], [-2.06, 5.49, 38.22], [-5.02, -0.84, 38.03], [-3.62, 1.93, 37.82], [-0.07, 4.26, 37.72], [-9.29, 1.0, 37.61], [-3.51, 4.03, 37.59], [-5.49, 1.11, 37.5], [-1.64, 1.17, 37.42], [-7.38, 4.39, 37.35], [-10.84, -2.19, 37.25], [-7.39, 0.34, 37.16], [-5.83, 3.03, 36.89], [-8.91, 2.85, 36.85], [-1.63, 3.26, 36.76], [-10.97, 0.38, 36.54], [-12.57, 3.0, 36.44], [-3.71, 4.33, 35.58], [-5.32, 0.74, 35.48], [-2.1, 0.97, 35.25], [-7.38, -1.73, 35.17], [-10.46, -1.91, 35.12], [-8.9, 0.77, 34.85], [-5.45, 3.3, 34.76], [-8.91, 2.95, 34.66], [-2.08, 3.06, 34.6], [-10.8, 0.01, 34.52], [-0.21, 0.2, 34.44], [-7.0, 0.12, 34.41], [-3.65, -0.03, 34.3], [-0.1, 2.3, 34.2], [-11.27, 1.95, 33.99], [-1.66, 4.97, 33.8], [-6.9, 2.14, 33.74], [-3.9, 2.35, 33.62], [-5.39, -1.04, 33.53], [-9.06, 3.17, 32.59], [-10.55, -0.24, 32.5], [-7.55, 0.0, 32.37], [-0.23, 0.31, 32.33], [-3.19, 0.19, 32.15], [-1.8, 2.96, 31.93], [-10.81, 2.17, 31.84], [-7.47, 2.02, 31.7], [-1.68, 5.06, 31.7], [-3.67, 2.14, 31.61], [-12.38, -0.9, 31.54], [-5.55, -0.82, 31.44], [-8.99, -1.18, 31.35], [-5.57, 1.38, 31.26], [-4.0, 4.06, 30.98], [-7.1, 3.86, 30.91], [-12.37, 1.2, 30.9], [-9.16, 1.38, 30.64], [-10.68, -2.25, 30.55], [-1.88, 5.42, 29.71], [-3.5, 1.75, 29.62], [-0.16, 2.03, 29.42], [-5.61, -0.71, 29.29], [-8.71, -0.91, 29.16], [-7.1, 1.76, 28.96], [-3.61, 4.31, 28.84], [-7.09, 3.95, 28.71], [-0.21, 4.17, 28.74], [-8.99, 1.05, 28.62], [-10.86, -1.86, 28.58], [-5.18, 1.14, 28.56], [-1.79, 1.05, 28.55], [-10.86, 0.29, 28.22], [-9.33, 2.98, 27.98], [-12.35, 2.99, 27.9], [-5.12, 3.13, 27.91], [-1.97, 3.36, 27.86], [-3.58, -0.04, 27.7]], "largest_force_eV_per_A": 0.045}, "run_times": ["structure search with the learned potential PET-MAD and D3 (299 atoms): 952 s on 16 vCPUs (Intel Xeon).", "r²SCAN+rVV10 potentials and edges of a bulk crystal in our DFT code, 2 runs (3 to 38 atoms): 3 to 14 s each on 16 vCPUs (AMD EPYC).", "HSE06 band edges of a bulk crystal in our DFT code (3 atoms): 7 s on 16 vCPUs (Intel Xeon).", "HSE06 band edges of a bulk crystal in our DFT code (38 atoms): 17 s on 60 vCPUs (AMD EPYC).", "r²SCAN+rVV10 relaxation of a slab in our DFT code, 2 runs (299 atoms): 752 to 834 s each on 60 vCPUs (AMD EPYC).", "r²SCAN+rVV10 single point of a slab in our DFT code, 2 runs (299 atoms): 164 to 175 s each on 60 vCPUs (AMD EPYC).", "r²SCAN+rVV10 relaxation of a slab in our DFT code, 3 runs (147 to 152 atoms): 125 to 249 s each on 16 vCPUs (AMD EPYC).", "r²SCAN+rVV10 single point of a slab in our DFT code, 3 runs (147 to 152 atoms): 88 to 109 s each on 16 vCPUs (AMD EPYC)."]}